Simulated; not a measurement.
{"series": "The cleavage of hcp Ru on (0 0 0 1), with guests on Ru sites, 1 in 9 cells", "what_changes": "the guest", "about": "These values are gathered from the members' own records, and the series may have further members that aren't given here. A pair of members is compared in the methods that have both. The methods disagree on it if two put it in opposite orders, each by more than any stated margin, and it's otherwise too close to tell if one is within that margin. Signs are counted likewise. A percentage is null where the mean size is within the margin. Agreement between methods doesn't show that they're right.", "quantities": [{"quantity": "the change in the relaxed work of separation, in eV for each guest", "methods_and_checks": ["The work of separation is the energy to part the crystal at a cut, per unit area, and so is the sum of the two new faces' energies. The rigid one moves the two sides apart with no atom relaxed, and the traction is its slope with the opening. The relaxed work's change for each guest is the guest's energy on the new face less that in the crystal, which is the segregation energy in Rice and Wang's theory of embrittlement. A negative one weakens the crystal. The number of guests is fixed, as in a fast fracture, and every cell is neutral. r²SCAN relaxed a member in VASP 6.6.1 (a patched build), and any other functional is a single point on its structures, strained to its own lattice but for HSE06 and r²SCAN+rVV10. On the cases calculated so far, the main method missed its check against published measurements, most of them taken from abstracts or at second hand: against solutes' measured enthalpies of segregation to elements' surfaces, the sign was right in 63 of 69. The size was off by 85% (0.33 eV) at the median of 30, and typically 1.7 times the measured one, and the order was right in 87% of the pairs whose measurements differ by over 30%."], "members": [{"member": "Al", "r2SCAN": -1.14, "PBEsol": -1.22, "RPBE": -1.02, "r2SCAN+rVV10": -1.26}, {"member": "Cu", "r2SCAN": -0.84, "PBEsol": -0.87, "RPBE": -0.86, "r2SCAN+rVV10": -0.9}, {"member": "Ta", "note": "A trial of moments didn't converge, so a lower magnetic state may have been missed.", "r2SCAN": -0.32, "PBEsol": -0.39, "RPBE": -0.25, "r2SCAN+rVV10": -0.37}], "agreement": {"margin": 0.03, "all methods": {"on_each_member's_sign": {"agree": 3, "disagree": 0}, "on_each_pair's_order": {"agree": 3, "disagree": 0}}, "PBEsol against r2SCAN": {"on_each_member's_sign": {"agree": 3, "disagree": 0}, "on_each_pair's_order": {"agree": 3, "disagree": 0}, "mean_difference": -0.06, "mean_absolute_difference_as_percent_of_the_mean_size": 7.8, "mean_absolute_difference_in_changes_between_members_as_percent_of_their_mean_size": 6.1}, "RPBE against r2SCAN": {"on_each_member's_sign": {"agree": 3, "disagree": 0}, "on_each_pair's_order": {"agree": 3, "disagree": 0}, "mean_difference": 0.0567, "mean_absolute_difference_as_percent_of_the_mean_size": 9.1, "mean_absolute_difference_in_changes_between_members_as_percent_of_their_mean_size": 17.1}, "r2SCAN+rVV10 against r2SCAN": {"on_each_member's_sign": {"agree": 3, "disagree": 0}, "on_each_pair's_order": {"agree": 3, "disagree": 0}, "mean_difference": -0.0767, "mean_absolute_difference_as_percent_of_the_mean_size": 10.0, "mean_absolute_difference_in_changes_between_members_as_percent_of_their_mean_size": 8.5}}}, {"quantity": "the change in the peak of the rigid traction, in per cent", "methods_and_checks": ["The work of separation is the energy to part the crystal at a cut, per unit area, and so is the sum of the two new faces' energies. The rigid one moves the two sides apart with no atom relaxed, and the traction is its slope with the opening. The relaxed work's change for each guest is the guest's energy on the new face less that in the crystal, which is the segregation energy in Rice and Wang's theory of embrittlement. A negative one weakens the crystal. The number of guests is fixed, as in a fast fracture, and every cell is neutral. r²SCAN relaxed a member in VASP 6.6.1 (a patched build), and any other functional is a single point on its structures, strained to its own lattice but for HSE06 and r²SCAN+rVV10. On the cases calculated so far, the main method missed its check against published measurements, most of them taken from abstracts or at second hand: against solutes' measured enthalpies of segregation to elements' surfaces, the sign was right in 63 of 69. The size was off by 85% (0.33 eV) at the median of 30, and typically 1.7 times the measured one, and the order was right in 87% of the pairs whose measurements differ by over 30%."], "members": [{"member": "Al", "r2SCAN": -4.0, "PBEsol": -4.5, "RPBE": -4.3, "r2SCAN+rVV10": -4.0}, {"member": "Cu", "r2SCAN": -2.5, "PBEsol": -2.6, "RPBE": -3.2, "r2SCAN+rVV10": -2.5}, {"member": "Ta", "note": "A trial of moments didn't converge, so a lower magnetic state may have been missed.", "r2SCAN": -1.9, "PBEsol": -2.0, "RPBE": -1.9, "r2SCAN+rVV10": -1.9}], "agreement": {"margin": 1.0, "all methods": {"on_each_member's_sign": {"agree": 3, "disagree": 0}, "on_each_pair's_order": {"agree": 2, "disagree": 0, "too_close_to_tell": 1}}, "PBEsol against r2SCAN": {"on_each_member's_sign": {"agree": 3, "disagree": 0}, "on_each_pair's_order": {"agree": 2, "disagree": 0, "too_close_to_tell": 1}, "mean_difference": -0.233, "mean_absolute_difference_as_percent_of_the_mean_size": 8.3, "mean_absolute_difference_in_changes_between_members_as_percent_of_their_mean_size": 19.0}, "RPBE against r2SCAN": {"on_each_member's_sign": {"agree": 3, "disagree": 0}, "on_each_pair's_order": {"agree": 2, "disagree": 0, "too_close_to_tell": 1}, "mean_difference": -0.333, "mean_absolute_difference_as_percent_of_the_mean_size": 11.9, "mean_absolute_difference_in_changes_between_members_as_percent_of_their_mean_size": 33.3}, "r2SCAN+rVV10 against r2SCAN": {"on_each_member's_sign": {"agree": 3, "disagree": 0}, "on_each_pair's_order": {"agree": 2, "disagree": 0, "too_close_to_tell": 1}, "mean_difference": 0.0, "mean_absolute_difference_as_percent_of_the_mean_size": 0.0, "mean_absolute_difference_in_changes_between_members_as_percent_of_their_mean_size": 0.0}}}]}